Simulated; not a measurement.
{"formula": "Hf3Ni2Au3", "space_group": "P-62m", "property": "Bader charges", "method": {"name": "r²SCAN, with Bader's analysis of the density", "program": "our DFT code", "known_error": "In our tests on over 100 crystals, our DFT code's and VASP's mean charges of an element differed by 0.01 e in the median, and by about 0.3 e at most, in perchlorates, where our DFT code's match a calculation with all the electrons."}, "notes": ["A Bader charge is not an oxidation state: in a salt it's usually smaller, and in an alloy it also counts how the atoms share the space.", "Our own script averages the atoms' charges, and gives any maximum of the density on a bond between two like atoms of a non-metal or metalloid to those atoms.", "Electrons between the atoms, as in an electride, count as an atom's unless the density has a maximum there.", "The values leave out spin–orbit coupling."], "values": {"mean_charges_e": {"Hf": 1.76, "Ni": -1.0, "Au": -1.09}, "mean_basin_volumes_Å3": {"Hf": 13.2, "Ni": 15.0, "Au": 22.2}}, "structure": {"cell": {"a": 6.889, "c": 3.313}, "sites": [["Hf", "3f", 0.4125, 0, 0], ["Ni", "2d", "1/3", "2/3", 0.5], ["Au", "3g", 0.7581, 0, 0.5]], "relaxed_in": "r²SCAN", "starting_structure": "a guess, made by putting other elements into another crystal's structure, and relaxing or resizing it with learned potentials"}, "ground_state": {"method": "r²SCAN", "program": "our DFT code", "energy_above_hull_meV_per_atom": 1, "magnetic_order": "none"}, "run_times": {"this_property": ["Our DFT code, r²SCAN single point with Bader charges (8 atoms, 735 k-points): 39 s on 4 vCPUs (AMD EPYC)."]}}